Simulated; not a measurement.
{"formula": "KTc2Cl11", "space_group": "P-1", "property": "magnetic ground state among collinear orders", "method": {"name": "r²SCAN+rVV10", "program": "dft", "known_error": "On oxides and halides that come out as metals without a U in our tests, it told rightly whether a magnet has a net moment or is an antiferromagnet in 25 of 44, and gave moments to 32 of 38 that have no magnetic order. Its competing phases and elements may have used any of our builds. Put on one zero, their energies agreed within 0.13 meV per atom in nine of ten, but about one magnetic run in fifty ended in another state."}, "notes": ["The moments are spins alone, and a site's is that within a sphere whose radius is about 0.4 of its atom's shortest bond. That holds only a third to three quarters of a 4d or 5d ion's spin.", "A label such as Tc1 counts that element's sites, in the structure's order.", "The polarisation is averaged over about 0.1 eV.", "Without a U, r²SCAN+rVV10 can turn an insulating oxide or halide with moments into a metal.", "r²SCAN+rVV10 can give a metal moments that are too large, or that the real one lacks, and can choose the wrong order."], "caution": "Some of these results are doubtful; see the notes after them.", "structure": {"cell": {"a": 6.579, "b": 6.754, "c": 16.302, "alpha": 77.77, "beta": 76.66, "gamma": 80.62}, "sites": [["K", "2i", 0.2609, 0.2716, -0.0118], ["Tc", "2i", 0.1625, 0.6626, 0.4092], ["Tc", "2i", 0.3416, 0.8406, 0.8321], ["Cl", "2i", 0.0453, 0.4997, 0.3247], ["Cl", "2i", 0.0772, 0.6432, 0.8386], ["Cl", "2i", 0.1059, 0.1328, 0.8256], ["Cl", "2i", 0.0792, 0.9718, 0.3374], ["Cl", "2i", 0.2, 0.3224, 0.5028], ["Cl", "2i", 0.236, 0.7881, 0.987], ["Cl", "2i", 0.2569, 0.783, 0.5138], ["Cl", "2i", 0.4395, 0.8821, 0.688], ["Cl", "2i", 0.4059, 0.9719, 0.1535], ["Cl", "2i", 0.423, 0.4534, 0.1505], ["Cl", "2i", 0.4953, 0.6143, 0.3387]], "relaxed_in": "r²SCAN+rVV10", "starting_structure": "a guess, made by putting other elements into another crystal's structure, and relaxing or resizing it with learned potentials"}, "values": {"magnetic_order": "ferromagnetic", "kind_of_order_is_decided_in_this_method": false, "net_moment_μB_per_formula_unit": 4.0, "magnetisation_T": 0.14, "site_moments_μB": {"Tc1": 1.33, "Tc2": 1.54, "Cl2": 0.04, "Cl11": 0.05}, "spin_polarisation_at_fermi_level_percent": 100, "whole_band_gap_of_the_insulating_spin_eV": 1.66, "list_of_orders": [{"order": "parallel spins", "energy_meV_per_magnetic_atom": 0}, {"order": "spins opposed in none of the Tc1–Tc1 pairs at 3.74 Å, none at 5.81 Å and all of the Tc2–Tc2 pairs at 6.73 Å", "energy_meV_per_magnetic_atom": 0.8}, {"order": "spins opposed in none of the Tc1–Tc1 pairs at 3.74 Å, half at 5.81 Å and half of the Tc2–Tc2 pairs at 6.73 Å", "energy_meV_per_magnetic_atom": 16.7}, {"order": "spins opposed in all of the Tc1–Tc1 pairs at 3.74 Å, all at 5.81 Å and none of the Tc2–Tc2 pairs at 6.73 Å", "energy_meV_per_magnetic_atom": 18.2}]}, "ground_state": {"method": "r²SCAN+rVV10", "program": "dft", "energy_above_hull_meV_per_atom": 28}, "notes_on_the_results": {"notes": ["By their coarse meshes of k-points, the list's energies can be several meV off.", "The crystal's relaxation moved far from the starting structure.", "The magnetic order is undecided, since the lowest states are too close to rank with confidence. One of them has opposed spins and no net moment, and the values are for another.", "This is the lowest state found from 41 collinear starts. The list's distances and energies, per Tc, are from rougher runs with fewer k-points, on the structure relaxed from parallel spins. With the two compared states relaxed and with the full k-points, the best other state lies 0.9 meV per Tc higher. The list leaves out further states, from +19.1 up.", "The ground state's Fermi level lies about 0.3 eV below a gap of about 0.7 eV, with 4 holes between them for every 28 atoms. It is a half-metal, with its gap in the minority spin."]}}